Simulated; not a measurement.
{"formula": "CuOs2F12", "space_group": "P-1", "property": "magnetic ground state among collinear orders", "method": {"name": "r²SCAN+rVV10", "program": "dft", "known_error": "On insulators without a U in our tests, it told rightly whether a magnet has a net moment or is an antiferromagnet in 124 of 135, missed measured ordered moments by 0.4 μB on average, and gave an order to 9 of 22 that really have none. Its competing phases and elements may have used any of our builds. Put on one zero, their energies agreed within 0.13 meV per atom in nine of ten, but about one magnetic run in fifty ended in another state."}, "notes": ["The moments are spins alone, and a site's is that within a sphere whose radius is about 0.4 of its atom's shortest bond. That holds only a third to three quarters of a 4d or 5d ion's spin.", "A label such as F1 counts that element's sites, in the structure's order.", "The values with spin–orbit coupling rest on a further run, with no atom moved and the spins started along c. All the others leave it out.", "Without a U, the gap in r²SCAN+rVV10 of a compound with moments on an open d shell can be several times too narrow.", "The magnetic orders were compared without spin–orbit coupling, which is strong on Os, and can change which is lowest."], "caution": "Some of these results are doubtful; see the notes after them.", "structure": {"cell": {"a": 4.946, "b": 5.478, "c": 8.35, "alpha": 104.1, "beta": 90.85, "gamma": 119.43}, "sites": [["Cu", "1a", 0, 0, 0], ["Os", "2i", 0.2407, 0.4915, 0.7444], ["F", "2i", 0.1898, 0.7462, 0.2938], ["F", "2i", 0.2185, 0.7322, 0.9472], ["F", "2i", 0.2286, 0.7369, 0.6322], ["F", "2i", 0.2724, 0.2497, 0.8736], ["F", "2i", 0.2846, 0.2632, 0.5561], ["F", "2i", 0.3009, 0.2604, 0.2025]], "relaxed_in": "r²SCAN+rVV10", "starting_structure": "a guess, made by putting other elements into another crystal's structure, and relaxing or resizing it with learned potentials"}, "values": {"magnetic_order": "antiferromagnetic", "kind_of_order_is_decided_in_this_method": true, "net_moment_μB_per_formula_unit": 0.0, "site_moments_μB": {"Cu": [0.74, -0.74], "Os": [1.29, -1.29], "F1": [0.16, -0.16], "F2": [0.09, -0.09], "F3": [0.16, -0.16], "F5": [0.18, -0.18]}, "with_spin_orbit": {"sizes_of_spin_moments_μB": {"Cu": 0.74, "Os": 1.25, "F": {"from": 0.01, "to": 0.17}}}, "without_it_on_the_same_k_points": {"sizes_of_spin_moments_μB": {"Cu": 0.74, "Os": 1.3, "F": {"from": 0.01, "to": 0.18}}}, "list_of_orders": [{"order": "the ground state's order (spins opposed in all of the Cu–Os pairs at 3.62 Å, none at 3.76 Å and all of the Os–Os pairs at 4.73 Å)", "energy_meV_per_magnetic_atom": -4.4}, {"order": "spins opposed in all of the Cu–Os pairs at 3.62 Å, none at 3.76 Å and none of the Os–Os pairs at 4.73 Å", "energy_meV_per_magnetic_atom": -4.4}, {"order": "spins opposed in all of the Cu–Os pairs at 3.62 Å, all at 3.76 Å and all of the Os–Os pairs at 4.73 Å", "energy_meV_per_magnetic_atom": -0.1}, {"order": "parallel spins", "energy_meV_per_magnetic_atom": 0}]}, "ground_state": {"method": "r²SCAN+rVV10", "program": "dft", "energy_above_hull_meV_per_atom": 0}, "notes_on_the_results": {"notes": ["By their coarse meshes of k-points, the list's energies can be several meV off.", "Spins are opposed in all of the Cu–Os pairs at 3.60 Å and in none at 3.76 Å. The spins form alternating (1 −1 0) layers, 1.1 to 2.2 Å apart.", "This is the lowest state found from 19 collinear starts. The list's distances and energies, per Cu or Os atom, are from rougher runs with fewer k-points, on the structure relaxed from parallel spins. With the two compared states relaxed and with the full k-points, this state lies 3.9 meV per Cu or Os atom below the state that parallel spins led to. The list leaves out further states, from +4.5 up."]}}